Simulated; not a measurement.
{"formula": "Zr9Mo4Si", "space_group": "P6_3/mmc", "property": "plasma frequency and Fermi velocity", "method": {"name": "r²SCAN", "program": "The DFT code and BoltzTraP2 26.3.1", "known_error": "In our tests on 28 metals, its plasma frequencies missed the measured ones by 13% in the median and were mostly too high, most of all in the magnets Fe and FeSn, at 1.7 and 2.6 times the measured."}, "notes": ["BoltzTraP2 interpolated the bands from 10571 irreducible k-points. The sums over the Fermi surface are at 300 K, without spin–orbit coupling. The plasma frequency is Drude's, unscreened. All electrons are taken to have one mean free path λ, which isn't calculated. Correlations that make electrons heavier are left out."], "structure": {"cell": {"a": 8.726, "c": 8.768}, "sites": [["Zr", "6h", 0.5372, 0.0744, 0.25], ["Zr", "12k", 0.1974, 0.3948, 0.0448], ["Mo", "2a", 0, 0, 0], ["Mo", "6h", 0.8923, 0.7846, 0.25], ["Si", "2c", "1/3", "2/3", 0.25]], "relaxed_in": "r²SCAN", "starting_structure": "a guess, made by putting other elements into another crystal's structure, and relaxing or resizing it with learned potentials"}, "values": {"plasma_frequency_eV": 1.82, "rms_fermi_velocity_1e5_m_per_s": 1.84, "resistivity_times_mean_free_path_1e-16_ohm_m2": 30.5, "lowest_plasma_frequency_eV": 1.41, "highest_plasma_frequency_eV": 2.43, "resistivity_times_mean_free_path_along_best_axis_1e-16_ohm_m2": 18.6, "resistivity_times_mean_free_path_along_worst_axis_1e-16_ohm_m2": 44.9}, "ground_state": {"method": "r²SCAN", "program": "dft", "energy_above_hull_meV_per_atom": 44, "magnetic_order": "none"}, "notes_on_the_results": {"notes": ["The plasma frequency is 1.41 eV in the ab plane and 2.43 along c, with a root mean square of 1.82. On their own k-mesh, these sums have 0.77 states per eV and atom at the Fermi level.", "The resistivity times λ is 44.9 × 10⁻¹⁶ Ω m² in the ab plane and 18.6 along c, with a harmonic mean of 30.5."]}, "run_times": {"this_property": ["r²SCAN single point with band energies, 40 runs (28 atoms, 5×5×5 k-mesh): from 31 s (bands at 50 k-points) to 4.1 min (bands at 588 k-points) on 16 vCPUs (Intel Xeon), summing to 99 min.", "BoltzTraP2, band interpolation and Boltzmann transport, 6 runs (28 atoms): from 3 s (16 bands, 24 irreducible k-points) to 21 s (17 bands, 1,456 irreducible k-points) on 4 vCPUs, summing to 39 s.", "BoltzTraP2, band interpolation and Boltzmann transport, 2 runs (28 atoms, 17 bands): 93 s (3,872 irreducible k-points) and 13 min (10,571 irreducible k-points) on 32 vCPUs.", "Together these used 34 vCPU-hours."]}}